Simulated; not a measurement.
{"formula": "KEuSiSe4", "space_group": "P2_1/m", "property": "magnetic ground state among collinear orders", "method": {"name": "r²SCAN+rVV10", "program": "dft", "known_error": "On compounds whose moments are Eu's in our tests, it told rightly whether a magnet has a net moment or is an antiferromagnet in 40 of 65, gave a net moment to 25 of the 51 antiferromagnets, and gave moments to all 6 that have no magnetic order. Its competing phases and elements may have used any of our builds. Put on one zero, their energies agreed within 0.13 meV per atom in nine of ten, but about one magnetic run in fifty ended in another state."}, "notes": ["The moments are spins alone, and a site's is that within a sphere whose radius is about 0.4 of its atom's shortest bond.", "A label such as Se3 counts that element's sites, in the structure's order.", "r²SCAN can make the volume of a compound of divalent Eu 5% too small."], "caution": "Some of these results are doubtful; see the notes after them.", "values": {"magnetic_order": "antiferromagnetic", "kind_of_order_is_decided_in_this_method": true, "net_moment_μB_per_formula_unit": 0.0, "site_moments_μB": {"Eu": [6.6, -6.6], "Se3": [0.03, -0.03, 0.0]}, "list_of_orders": [{"order": "the ground state's order (spins opposed in half of the Eu–Eu pairs at 4.54 Å, half at 5.14 Å, all at 6.35 Å and half at 8.42 Å)", "energy_meV_per_magnetic_atom": -11.6}, {"order": "spins opposed in all of the Eu–Eu pairs at 4.54 Å, none at 5.14 Å, none at 6.35 Å and all at 8.42 Å", "energy_meV_per_magnetic_atom": -9.0}, {"order": "spins opposed in all of the Eu–Eu pairs at 4.54 Å, all at 5.14 Å, none at 6.35 Å and all at 8.42 Å", "energy_meV_per_magnetic_atom": -9.0}, {"order": "spins opposed in all of the Eu–Eu pairs at 4.54 Å, all at 5.14 Å, none at 6.35 Å and none at 8.42 Å", "energy_meV_per_magnetic_atom": -8.9}, {"order": "parallel spins", "energy_meV_per_magnetic_atom": 0}]}, "structure": {"cell": {"a": 7.026, "b": 6.359, "c": 9.038, "beta": 107.05}, "sites": [["K", "2e", 0.2278, 0.25, 0.4372], ["Eu", "2e", 0.2583, 0.25, 0.9449], ["Si", "2e", 0.7296, 0.25, 0.8143], ["Se", "2e", 0.8983, 0.25, 0.0689], ["Se", "2e", 0.9165, 0.25, 0.6529], ["Se", "4f", 0.4934, 0.5098, 0.7656]], "relaxed_in": "r²SCAN+rVV10", "starting_structure": "a guess, made by putting other elements into another crystal's structure, and relaxing or resizing it with learned potentials"}, "ground_state": {"method": "r²SCAN+rVV10", "program": "dft", "energy_above_hull_meV_per_atom": 4}, "notes_on_the_results": {"notes": ["By their coarse meshes of k-points, the list's energies can be several meV off.", "The crystal's relaxation began in space group P2_1 with 14 atoms in the primitive cell, and ended within 0.03 Å of the higher symmetry of space group P2_1/m.", "Spins are opposed in half of the Eu–Eu pairs at 4.54 Å and in half at 5.14 Å. The spins form (010) layers 3.2 Å apart, two up and two down. The pairs that Se bridges at over 140° are Eu–Se–Eu at 6.36 Å (143°), all opposed.", "This is the lowest state found from 15 collinear starts. The list's distances and energies, per Eu, are from rougher runs with fewer k-points, on the structure relaxed from parallel spins. With the two compared states relaxed and with the full k-points, this state lies 11.4 meV per Eu below parallel spins. The list leaves out further states, from +0.2 up.", "r²SCAN puts europium's filled 4f states too high, which often closes a gap. In that functional the crystal's electrons nearly fill whole bands, so the real one may well be a semiconductor.", "r²SCAN+rVV10 can choose the wrong magnetic order in a metal."]}}